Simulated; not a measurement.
{"series": "Single impacts of Ar at 35 eV on bare faces of the class: layered, along the normal, aimed at a point 0.1 Å from the middle of the widest gap between the top atoms", "what_changes": "the material or face, and with it the cell", "about": "These values are gathered from the members' own records, and the series may have further members that aren't given here. A pair of members is compared in the methods that have both. The methods disagree on it if two put it in opposite orders, each by more than any stated margin, and it's otherwise too close to tell if one is within that margin. Signs are counted likewise. A percentage is null where the mean size is within the margin. Agreement between methods doesn't show that they're right.", "quantities": [{"quantity": "the share of its energy that the projectile takes away, in %", "methods_and_checks": [{"for": ["a free monolayer of h-BN", "a monolayer of MoS₂", "a monolayer of WSe₂", "a monolayer of WS₂"], "about": "Each value is from one trajectory of a neutral atom into a slab at rest, by Born–Oppenheimer dynamics in VASP in the functional that is named. It hasn't been checked against measurements. The periodic cells are small, which can change what leaves and the damage. Such cells were tested against much larger ones with Ar, on a learned potential. Where either cell lost an atom off its top, both lost as many in about 70%. The counts of broken bonds differed by 28% of their mean. Bonds are judged by distance."}, {"for": ["a free sheet of graphene"], "about": "Each value is from one trajectory of a neutral atom into a slab at rest, by Born–Oppenheimer dynamics in VASP in the functional that is named. In r²SCAN this method passed our check against measured scattering and trapping of noble gases on graphite, which doesn't test damage or sputtering. The periodic cells are small, which can change what leaves and the damage. Such cells were tested against much larger ones with Ar, on a learned potential. Where either cell lost an atom off its top, both lost as many in about 70%. The counts of broken bonds differed by 28% of their mean. Bonds are judged by distance."}], "members": [{"member": "a free monolayer of h-BN", "note": "In r²SCAN: The Ar is reflected, and keeps 1.92 eV (5.5% of its energy). Nothing else leaves within 194 fs. No bond is left broken or new.", "r²SCAN": 5.5}, {"member": "a free sheet of graphene", "note": "In r²SCAN: The Ar is reflected, and keeps 1.51 eV (4.3% of its energy). Nothing else leaves within 169 fs. No bond is left broken or new.", "r²SCAN": 4.3}, {"member": "a monolayer of MoS₂", "note": "In r²SCAN: The Ar goes right through the slab, and keeps 9.03 eV (25.8% of its energy). Nothing else leaves within 349 fs. No bond is left broken or new.", "r²SCAN": 25.8}, {"member": "a monolayer of WSe₂", "note": "In r²SCAN: The Ar goes right through the slab, and keeps 10.46 eV (29.9% of its energy). Nothing else leaves within 384 fs. No bond is left broken or new.", "r²SCAN": 29.9, "PBEsol": 13.8, "RPBE": 31.6}, {"member": "a monolayer of WS₂", "note": "In r²SCAN: The Ar is reflected, and keeps 4.97 eV (14.2% of its energy). Nothing else leaves within 703 fs. An atom was still fast at the end, so the slab wasn't relaxed. Its own record lists a doubt.", "r²SCAN": 14.2}]}, {"quantity": "the projectile's greatest depth beneath the host's highest atom, in Å", "methods_and_checks": [{"for": ["a free monolayer of h-BN", "a monolayer of MoS₂", "a monolayer of WSe₂", "a monolayer of WS₂"], "about": "Each value is from one trajectory of a neutral atom into a slab at rest, by Born–Oppenheimer dynamics in VASP in the functional that is named. It hasn't been checked against measurements."}, {"for": ["a free sheet of graphene"], "about": "Each value is from one trajectory of a neutral atom into a slab at rest, by Born–Oppenheimer dynamics in VASP in the functional that is named. In r²SCAN this method passed our check against measured scattering and trapping of noble gases on graphite, which doesn't test damage or sputtering."}], "members": [{"member": "a free monolayer of h-BN", "r²SCAN": -0.28}, {"member": "a free sheet of graphene", "r²SCAN": -0.54}, {"member": "a monolayer of MoS₂", "note": "It goes right through the slab."}, {"member": "a monolayer of WSe₂", "note": "It goes right through the slab."}, {"member": "a monolayer of WS₂", "note": "Its own record lists a doubt.", "r²SCAN": 1.92}]}, {"quantity": "the greatest kinetic energy of any of the slab's atoms, in eV", "methods_and_checks": [{"for": ["a free monolayer of h-BN", "a monolayer of MoS₂", "a monolayer of WSe₂", "a monolayer of WS₂"], "about": "Each value is from one trajectory of a neutral atom into a slab at rest, by Born–Oppenheimer dynamics in VASP in the functional that is named. It hasn't been checked against measurements."}, {"for": ["a free sheet of graphene"], "about": "Each value is from one trajectory of a neutral atom into a slab at rest, by Born–Oppenheimer dynamics in VASP in the functional that is named. In r²SCAN this method passed our check against measured scattering and trapping of noble gases on graphite, which doesn't test damage or sputtering."}], "members": [{"member": "a free monolayer of h-BN", "r²SCAN": 4.27}, {"member": "a free sheet of graphene", "r²SCAN": 2.92}, {"member": "a monolayer of MoS₂", "r²SCAN": 2.13}, {"member": "a monolayer of WSe₂", "r²SCAN": 2.53, "PBEsol": 2.66, "RPBE": 2.56}, {"member": "a monolayer of WS₂", "note": "Its own record lists a doubt.", "r²SCAN": 3.21}]}, {"quantity": "the potential energy at the step with the greatest force on the projectile, in eV", "methods_and_checks": ["Single points in VASP on structures from one r²SCAN trajectory for each member, counted from the slab at rest and the projectile far away. All the methods share those structures, and what an impact leaves is partly chance, so their agreement doesn't make a jump between members a trend. No such energy has been checked against a measurement."], "members": [{"member": "a free monolayer of h-BN", "r²SCAN": 16.32, "r²SCAN+rVV10": 16.18, "PBEsol": 15.12, "RPBE": 16.5}, {"member": "a free sheet of graphene", "r²SCAN": 18.95, "r²SCAN+rVV10": 18.79, "PBEsol": 17.6, "RPBE": 19.04}, {"member": "a monolayer of MoS₂", "r²SCAN": 11.91, "r²SCAN+rVV10": 11.72, "PBEsol": 10.79, "RPBE": 12.24}, {"member": "a monolayer of WSe₂", "r²SCAN": 12.72, "r²SCAN+rVV10": 12.53, "PBEsol": 11.66, "RPBE": 13.11}, {"member": "a monolayer of WS₂", "note": "Its own record lists a doubt.", "r²SCAN": 12.12, "r²SCAN+rVV10": 11.93, "PBEsol": 10.99, "RPBE": 12.47}], "agreement": {"margin": 0.2, "all methods": {"on_each_member's_sign": {"agree": 5, "disagree": 0}, "on_each_pair's_order": {"agree": 9, "disagree": 0, "too_close_to_tell": 1}}, "r²SCAN+rVV10 against r²SCAN": {"on_each_member's_sign": {"agree": 5, "disagree": 0}, "on_each_pair's_order": {"agree": 10, "disagree": 0}, "mean_difference": -0.174, "mean_absolute_difference_as_percent_of_the_mean_size": 1.2, "mean_absolute_difference_in_changes_between_members_as_percent_of_their_mean_size": 0.7}, "PBEsol against r²SCAN": {"on_each_member's_sign": {"agree": 5, "disagree": 0}, "on_each_pair's_order": {"agree": 9, "disagree": 0, "too_close_to_tell": 1}, "mean_difference": -1.17, "mean_absolute_difference_as_percent_of_the_mean_size": 8.1, "mean_absolute_difference_in_changes_between_members_as_percent_of_their_mean_size": 3.6}, "RPBE against r²SCAN": {"on_each_member's_sign": {"agree": 5, "disagree": 0}, "on_each_pair's_order": {"agree": 10, "disagree": 0}, "mean_difference": 0.268, "mean_absolute_difference_as_percent_of_the_mean_size": 1.9, "mean_absolute_difference_in_changes_between_members_as_percent_of_their_mean_size": 4.2}}}]}